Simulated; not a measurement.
{"material": "P-3m1 CaMg₂N₂(0001) on R-3m RbLuO₂(0001)", "family": "junctions of semiconductors and insulators", "design": {"substrate": "RbLuO2", "film": "CaMg2N2", "fit": 1}, "method": "One abrupt interface between two stoichiometric slabs in vacuum, at 0 K, with the film strained to the substrate. Indices are on the axes of each space group's standard setting. Each crystal was relaxed beforehand in r²SCAN+rVV10 in VASP. The learned potential PET-MAD ranked its faces and endings, and with D3 chose the arrangement, and but for magnetic metals and some other magnets set the film's thinning and inner displacements and each slab's far face, which DFT holds as they are. r²SCAN+rVV10 in our DFT code (PAW, 480 eV, dipole correction) relaxed up to 6 Å on each side of the interface, and the same atoms of each slab alone, for up to three pairs of endings. The values are those of the pair with the highest work of separation less the cost of its two cuts, which is the potential's less what the bare slabs gain in DFT. Band edges are those of the unstrained bulk crystals in HSE06, plus any spin–orbit shift from r²SCAN in VASP, lined up by the atoms' potentials in each slab's middle, and followed to the interface along any field there.", "check_against_measurements": {"summary": "The valence offsets were compared with published measurements on 103 pairs, whatever face was measured, and the conduction offsets on 40, many of them derived from measured gaps. They were 0.91 and 0.93 eV off (root mean square). Half of the valence offsets were within 0.38 eV, but 19 missed by over 1 eV, and the worst by 3.9 eV. Sorted afterwards, those with a face that is said to be made neutral by a partly filled plane, or with a warning of a field, did no better than predicting no change, and those with a gap of over 6 eV were about 1.2 eV off. The work and the dipole are unchecked. About a fifth of the library was added after this comparison: most of its magnets, ordered alloys and semimetals, every crystal of over 24 atoms, and those with Pr, Nd or a noble gas.", "properties": {"valence offset": {"bar": "missed, with a mean error in a change of 0.92 eV, against a bar of 0.35 and 1.76 for predicting no change", "least_change_taken_as_resolved": "0.95 eV"}, "conduction offset": {"bar": "missed, with a mean error in a change of 0.70 eV, against a bar of 0.35 and 1.42 for predicting no change", "least_change_taken_as_resolved": "0.95 eV"}}}, "known_limit": "Where our DFT code holds a lanthanide's 4f shell in the core, it uses pslibrary's PAW files with an added f projector. That projector was set by agreement with VASP, so a repeat in VASP isn't wholly independent.", "warnings": ["The 4f electrons of Lu are held in the core, as for a trivalent atom, by pslibrary's PAW files with an added f projector that was set by agreement with VASP.", "Nothing tests how far the two crystals would react in time, or whether this interface could be grown. Other faces, endings or oxygen contents can give very different values."], "caution": "Some of these results are doubtful; see the notes after them.", "substrate": {"formula": "RbLuO2", "space_group": "R-3m", "lattice_lengths_A": [3.366, 3.366, 19.334], "face": "(0001)", "cells_in_the_ending": 2, "outer_planes_before_relaxing": "Rb, O₂ at 2.1 Å", "on_the_relaxed_bare_face": "each element's outermost atom lies at a depth of 0.0 Å for Rb, 1.8 Å for O and 2.9 Å for Lu", "hse06_gap_eV": 5.17, "r2scan_rvv10_gap_without_spin_orbit_coupling_eV": 4.17, "spin_orbit_coupling_included": true, "bare_ionisation_energy_eV": 2.13, "bare_electron_affinity_eV": -3.04}, "film": {"formula": "CaMg2N2", "space_group": "P-3m1", "lattice_lengths_A": [3.523, 3.523, 6.041], "face": "(0001)", "cells_in_the_ending": 1, "outer_planes_before_relaxing": "Mg, N at 0.6 Å, Ca at 2.2 Å", "on_the_relaxed_bare_face": "each element's outermost atom lies at a depth of 0.0 Å for Mg, 0.6 Å for N and 2.3 Å for Ca", "note": "The lattice lengths are the unstrained crystal's, and the bare levels the strained film's.", "hse06_gap_eV": 3.31, "r2scan_rvv10_gap_without_spin_orbit_coupling_eV": 2.78, "spin_orbit_coupling_included": false, "bare_ionisation_energy_eV": 3.32, "bare_electron_affinity_eV": 0.01}, "fit": "2 cells of CaMg₂N₂(0001) on 2 of RbLuO₂(0001), with [11-20] along [11-20], in 19.6 Å² and 54 atoms; the film is strained by −4.5% and −4.5% in the plane and +3.5% along its normal", "values": {"valence_offset_eV": -0.57, "conduction_offset_eV": -2.43, "work_of_separation_J_per_m2": 0.18, "shortest_distance_across_A": 3.98, "interface_dipole_eV": 0.62, "alignment": "staggered (type II), with the lower conduction edge in CaMg₂N₂ and the higher valence edge in RbLuO₂"}, "standard_errors": {}, "definitions": {"valence_offset_eV": "The film's valence edge less the substrate's.", "conduction_offset_eV": "The film's conduction edge less the substrate's.", "work_of_separation_J_per_m2": "The energy to part the interface into two relaxed slabs, with the film still strained.", "shortest_distance_across_A": "The shortest distance between an atom of the substrate and one of the film.", "interface_dipole_eV": "How far joining raises the film's levels against the substrate's, from where a common vacuum level puts them."}, "search": ["the learned potential PET-MAD, with D3's dispersion, relaxed 32 placings, and has a work of separation of 0.28 J/m² for this one", "RbLuO₂(0001) is made neutral by a partly filled outer plane, and ends, before relaxing and in 2 cells of its face, in Rb, O₂ at 2.1 Å", "CaMg₂N₂ ends, before relaxing and in one cell of its face, in Mg, N at 0.6 Å, Ca at 2.2 Å"], "other_endings": [], "bonding": "shortest distance across 3.98 Å (Mg–Rb, the film's atom first); contacts within 1.17 times their covalent radii and 0.7 Å of both atoms' shortest: Mg–Rb 15.3 per nm² at 3.98–4.17 Å", "structure": {"cell_A": [[-1.683, 2.915, 0.0], [-5.05, -2.915, 0.0], [0.0, 0.0, 53.76]], "symbols": "Rb O O Lu Lu O O Rb Rb O O Lu Lu O O Rb Rb O O Lu Lu O O Rb Mg N Ca N Mg Mg N Ca N Mg Mg N Ca N Mg Mg N Ca N Mg Mg N Ca N Mg Mg N Ca N Mg", "substrate_atoms": 24, "positions_from_the_learned_potential_A": [[-3.46, -0.06, 7.15], [-5.01, -0.95, 9.11], [-1.74, -1.0, 9.03], [-1.67, 0.98, 10.11], [-3.38, -1.95, 10.21], [-3.35, 0.01, 11.34], [-0.03, -0.01, 11.3], [-1.68, -0.97, 13.39], [-5.05, -0.97, 13.39], [-3.37, -1.94, 15.5], [-1.68, 0.97, 15.5], [-5.05, -2.92, 16.61], [-3.37, 0.0, 16.61], [-1.68, -0.97, 17.72], [-5.05, -0.97, 17.72], [-1.68, 0.97, 19.83], [-3.37, -1.94, 19.83], [-3.38, -0.01, 21.86], [-6.7, 0.02, 21.9], [-5.06, -0.98, 23.1], [-3.36, 1.95, 23.0], [-1.72, 0.95, 24.09], [-4.99, 1.0, 24.17], [-3.27, 0.03, 26.08], [-3.05, 0.19, 46.61], [-1.37, -0.78, 45.97], [-3.05, -1.75, 44.35], [-3.06, 0.19, 42.69], [-1.37, -0.78, 42.12], [-3.06, 0.19, 40.34], [-1.37, -0.78, 39.75], [-3.06, -1.75, 38.1], [-3.06, 0.19, 36.46], [-1.37, -0.78, 35.87], [-3.06, 0.19, 34.1], [-1.37, -0.78, 33.51], [-3.05, -1.75, 31.86], [-3.05, 0.19, 30.18], [-1.35, -0.77, 29.61], [-4.74, -2.73, 46.61], [-4.74, -0.78, 45.97], [-1.37, 1.16, 44.35], [-4.74, -2.72, 42.69], [-4.74, -0.78, 42.12], [-4.74, -2.72, 40.34], [-4.74, -0.78, 39.75], [-1.37, 1.16, 38.1], [-4.74, -2.72, 36.46], [-4.74, -0.78, 35.87], [-4.74, -2.72, 34.1], [-4.74, -0.78, 33.51], [-1.37, 1.17, 31.89], [-4.74, -2.72, 30.28], [-4.75, -0.79, 29.61]], "relaxed_positions_A": [[-3.46, -0.06, 7.15], [-5.01, -0.95, 9.11], [-1.74, -1.0, 9.03], [-1.67, 0.98, 10.11], [-3.38, -1.95, 10.21], [-3.35, 0.01, 11.34], [-0.03, -0.01, 11.3], [-1.68, -0.97, 13.39], [-5.05, -0.97, 13.39], [-3.37, -1.94, 15.5], [-1.68, 0.97, 15.5], [-5.05, -2.92, 16.61], [-3.37, 0.0, 16.61], [-1.68, -0.97, 17.72], [-5.05, -0.97, 17.72], [-1.68, 0.97, 19.83], [-3.37, -1.94, 19.83], [-3.39, -0.02, 21.92], [-6.7, 0.02, 21.96], [-5.06, -0.98, 23.12], [-3.36, 1.95, 22.99], [-1.73, 0.95, 24.1], [-4.99, 1.0, 24.19], [-3.26, 0.05, 25.99], [-3.05, 0.19, 46.6], [-1.36, -0.78, 45.95], [-3.04, -1.75, 44.34], [-3.05, 0.19, 42.67], [-1.37, -0.78, 42.1], [-3.05, 0.19, 40.32], [-1.37, -0.78, 39.73], [-3.05, -1.75, 38.09], [-3.05, 0.19, 36.44], [-1.37, -0.78, 35.85], [-3.05, 0.19, 34.08], [-1.37, -0.78, 33.49], [-3.05, -1.75, 31.85], [-3.05, 0.19, 30.22], [-1.36, -0.77, 29.6], [-4.73, -2.73, 46.6], [-4.73, -0.78, 45.95], [-1.36, 1.16, 44.34], [-4.73, -2.72, 42.67], [-4.74, -0.78, 42.1], [-4.74, -2.72, 40.32], [-4.74, -0.78, 39.73], [-1.37, 1.16, 38.09], [-4.74, -2.72, 36.44], [-4.74, -0.78, 35.85], [-4.74, -2.72, 34.08], [-4.74, -0.78, 33.49], [-1.37, 1.17, 31.86], [-4.74, -2.72, 30.26], [-4.75, -0.78, 29.59]], "largest_force_eV_per_A": 0.018}, "notes_on_the_results": {"warnings": ["Alone, the slab of RbLuO₂ has states deep in its gap, as a face that isn't fully reconstructed does. Its bare levels, the dipole and the work may therefore be far from a real surface's, and so may the line-up where the crystals hardly bond.", "Alone, the slab of CaMg₂N₂ has states deep in its gap, as a face that isn't fully reconstructed does. Its bare levels, the dipole and the work may therefore be far from a real surface's, and so may the line-up where the crystals hardly bond."]}, "run_times": ["structure search with the learned potential PET-MAD and D3 (54 atoms): 77 s on 16 vCPUs (AMD EPYC).", "r²SCAN+rVV10 potentials and edges of a bulk crystal in our DFT code (4 atoms): 2 s on 16 vCPUs (AMD EPYC).", "HSE06 band edges of a bulk crystal in our DFT code (4 atoms): 14 s on 16 vCPUs (AMD EPYC).", "r²SCAN+rVV10 potentials and edges of a bulk crystal in our DFT code (5 atoms): 5 s on 16 vCPUs (AMD EPYC).", "HSE06 band edges of a bulk crystal in our DFT code (5 atoms): 5 s on 16 vCPUs (AMD EPYC).", "r²SCAN+rVV10 relaxation of a slab in our DFT code, 2 runs (24 to 54 atoms): 101 to 400 s each on 16 vCPUs (AMD EPYC, Intel Xeon).", "r²SCAN+rVV10 single point of a slab in our DFT code, 2 runs (24 to 54 atoms): 34 to 342 s each on 16 vCPUs (AMD EPYC, Intel Xeon).", "r²SCAN+rVV10 relaxation of a slab in our DFT code (30 atoms): 32 s on 16 vCPUs (Intel Xeon).", "r²SCAN+rVV10 single point of a slab in our DFT code (30 atoms): 36 s on 16 vCPUs (Intel Xeon)."]}